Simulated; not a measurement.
{"formula": "K2SnTeO6", "space_group": "R3", "property": "Bader charges", "method": {"name": "r²SCAN, with Bader's analysis of the density", "program": "our DFT code", "known_error": "In our tests on over 100 crystals, our DFT code's and VASP's mean charges of an element differed by 0.01 e in the median, and by about 0.3 e at most, in perchlorates, where our DFT code's match a calculation with all the electrons."}, "notes": ["A Bader charge is not an oxidation state: in a salt it's usually smaller, and in an alloy it also counts how the atoms share the space.", "Our own script averages the atoms' charges, and gives any maximum of the density on a bond between two like atoms of a non-metal or metalloid to those atoms.", "The values leave out spin–orbit coupling.", "The remaining notes are on the crystal's structure and ground state.", "The gap in r²SCAN is typically 20 to 30% too narrow, by our tests."], "caution": "The crystal's structure or ground state is in some doubt; see the notes after the results.", "structure": {"cell": {"a": 5.428, "c": 18.218}, "sites": [["K", "3a", 0, 0, 0], ["K", "3a", 0, 0, 0.2832], ["Sn", "3a", 0, 0, 0.4773], ["Te", "3a", 0, 0, 0.8046], ["O", "9b", 0.0699, 0.3572, 0.5355], ["O", "9b", 0.072, 0.7258, 0.4113]], "relaxed_in": "r²SCAN", "starting_structure": "a guess, made by putting other elements into another crystal's structure, and relaxing or resizing it with learned potentials"}, "values": {"mean_charges_e": {"K": 0.87, "Sn": 2.54, "Te": 3.37, "O": -1.27}, "mean_basin_volumes_Å3": {"K": 18.8, "Sn": 10.5, "Te": 8.9, "O": 16.1}}, "ground_state": {"method": "r²SCAN", "program": "our DFT code", "energy_above_hull_meV_per_atom": 6, "magnetic_order": "none"}, "notes_on_the_results": {"notes": ["The remaining notes are on the crystal's structure and ground state.", "The crystal lies 6 meV per atom above another structure of this formula, one from our own calculations in space group P-31c."]}, "run_times": {"this_property": ["Our DFT code, r²SCAN single point with Bader charges (10 atoms, 245 k-points): 31 s on 4 vCPUs (Intel Xeon)."]}}